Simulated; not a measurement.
{"subject": "a clean grain boundary", "material": "WSi2 (C11b)", "boundary": "(1 1 12)[1-10] symmetric tilt boundary", "method": "Plane-wave PAW DFT in our DFT code, at 0 K, without vibrations or spin–orbit coupling. The cell is a periodic bicrystal of 120 atoms, with two equivalent boundaries about 13 Å apart. r²SCAN relaxed its atoms (to 0.01 eV/Å, from a shaken start in place of the program's test for saddles) and its third vector, with the other two held at r²SCAN's bulk lattice. The boundary's energy is the bicrystal's excess over the perfect crystal, on the same k-points in the plane. The work of separation is the energy to part one boundary into two faces in 2 times its repeat, so it has no plastic work and no larger reconstruction. The faces are as the cut leaves them, and may keep part of the boundary. They may also be rough, or rebuild within that repeat as they relax. r²SCAN relaxed the faces on a coarser mesh, and their energy is on one as fine as the bicrystal's. Wherever its k-points in the plane aren't the bicrystal's, the work counts from a further single point of the bicrystal on them. The values in PBEsol and RPBE are single points on r²SCAN's structures, scaled evenly to each method's own bulk volume. The bicrystal's mesh has 56 k-points, a Gaussian smearing of 0.15 eV is extrapolated to none, and the smooth cutoff's middle is 450 eV in r²SCAN, 450 eV in PBEsol and 450 eV in RPBE. The search for lower electronic states was on for these energies.", "search": "Potentials only proposed the structures. 1,100 trials, many with annealing, varied the grains' slide and the boundary's number of atoms, in repeats of up to 2 coincidence cells, at the crystal's own composition. Most ran on the learned potential NEP89, and the learned potential PET-MAD ranked the best. The first two searches, which were independent, ended on the same energy. r²SCAN relaxed 5 candidates, and this is the lowest that ended soundly, or the simplest within 0.003 J/m² plus 0.7% of it. The cut is the weaker in r²SCAN of the two weakest that the potential found in 811 trials, in the boundary's own repeat and a larger one. It tried flat and wavy cuts, and others from annealing which side each atom goes to, on a fitted count of broken bonds.", "lab_check": "Our energies of conducting compounds' boundaries have no lab check, as we found no usable measurement.", "our_tests": "These are of samples from all our crystals. Of 62 boundaries searched again, about three times as long and from other seeds, 4 fell by 3 to 5% in energy and no other by over 1%. In 30, grains 1.7 times as thick changed the energy by 1.3% on average (at most 6.5%), and the excess volume by 0.03 Å (10% of its mean). Relaxing 13 again, with no symmetry and the program's own tolerances and test for saddles, left 12 within 0.5%, while one grain of the other transformed. On six, VASP's r²SCAN was within 3% of our DFT code's in the work of separation, and in the energy within 4%, or 0.003 J/m² for a twin of 0.02.", "doubts": ["Its work of separation is an upper bound, as a larger repeat or a further search may find a weaker cut."], "geometry": {"relation": "The upper grain is the lower one turned by 180° about the boundary's normal.", "disorientation_deg": 32, "lower_grain's_directions": {"x": "[1-10]", "y": "[66-1]"}, "r²SCAN_lattice_constants_A": [3.212, 3.212, 7.804], "in_series": ["symmetric tilt about [1-10], at 32° (the tilt angle, which is 0° on (001))"]}, "boundary_energy_J_m2": {"r²SCAN": 2.7, "PBEsol": 2.612, "RPBE": 2.38}, "work_of_separation_J_m2": {"r²SCAN": 2.58, "PBEsol": 3.0, "RPBE": 2.17}, "agreement": "The methods agree on the sign of the boundary's energy, and span 12% of r²SCAN's value. The methods agree on the sign of the work of separation, and span 32% of r²SCAN's value.", "r²SCAN_plain_faces": {"about": "r²SCAN relaxed the perfect crystal's slab, 14 Å thick or more and in its smallest repeat, at the flat cut on this plane that the potential found weakest. Where the grains' planes differ, it's the mean of their two slabs. They weren't rebuilt, and here lie well above the faces that the boundary's own cut leaves. The work to those faces is the work of that cleaving less the boundary's energy.", "work_of_cleaving_the_perfect_crystal_J_m2": 5.81, "work_of_separation_to_those_faces_J_m2": 3.11}, "r²SCAN_form": {"about": "A bond joins unlike atoms within 3.27 Å, so any between like atoms go uncounted. An atom is disturbed if its nearest shells, of twelve or more atoms, lie, as a root mean square, over a tenth of the shortest bond from their places in either grain. A hole's radius is the distance from its middle to the nearest nucleus. Counts are for one boundary.", "excess_volume_A3_per_A2": 0.35, "repeat_in_coincidence_cells": 1, "repeat's_area_A2": 64.4, "the_boundary's_plane_is": "no mirror or glide plane", "disturbed_atoms_per_nm2": 38.8, "net_bonds_missing_per_nm2": 12.4, "bonds_cut_in_separation_per_nm2": 24.1, "shortest_distances_A": {"bicrystal": {"Si–Si": 2.26, "Si–W": 2.35, "W–W": 3.08}, "bulk": {"Si–Si": 2.58, "Si–W": 2.61, "W–W": 3.21}}, "roomiest_hole's_radius_A": {"bicrystal": 2.07, "bulk": 1.74}}, "r²SCAN_sites": {"about": "The 12 most disturbed of the boundary's unlike sites, and then the bulk's.", "columns": ["element", "height_over_the_boundary_A", "in_each_repeat", "bonds", "shortest_bond_A", "mean_bond_A", "voronoi_volume_A3", "bader_charge_e"], "rows": [["Si", 0.75, 1, 3, 2.35, 2.52, 14.0, 0.07], ["Si", -0.54, 1, 5, 2.41, 2.52, 13.7, -0.16], ["W", -0.28, 1, 8, 2.4, 2.55, 14.2, 0.11], ["Si", -0.88, 1, 3, 2.55, 2.81, 14.6, 0.13], ["Si", -1.05, 1, 6, 2.4, 2.64, 14.0, -0.12], ["W", 0.75, 1, 8, 2.4, 2.53, 13.8, 0.01], ["Si", 1.27, 1, 5, 2.4, 2.55, 14.9, -0.09], ["Si", 1.12, 1, 4, 2.56, 2.79, 14.5, -0.11], ["Si", 0.02, 1, 5, 2.56, 2.69, 14.7, -0.07], ["Si", 0.71, 1, 4, 2.53, 2.58, 15.2, -0.15], ["Si", -1.57, 1, 5, 2.5, 2.7, 14.6, -0.09], ["W", -1.03, 1, 9, 2.35, 2.62, 14.0, 0.05], ["W", "bulk", null, 10, 2.61, 2.61, 13.4, 0.1], ["Si", "bulk", null, 5, 2.61, 2.61, 13.4, -0.05]]}, "r²SCAN_other_forms": [{"repeat_in_coincidence_cells": 2, "boundary_energy_J_m2": 2.7, "excess_volume_A3_per_A2": 0.41}, {"repeat_in_coincidence_cells": 1, "boundary_energy_J_m2": 2.705, "excess_volume_A3_per_A2": 0.42}], "r²SCAN_structure": {"about": "The relaxed bicrystal, in Cartesian Å. One boundary lies at z = 12.85, and the other at about 0.", "cell": [[4.542, 0.0, 0.0], [-2.271, 14.173, 0.0], [0.0, 0.0, 25.699]], "atoms": ["Si 0.34 6.23 0.02", "Si 2.78 8.29 0.71", "W 0.55 3.65 0.75", "Si 0.89 13.81 0.75", "Si 0.49 1.12 1.12", "W 2.66 5.82 1.26", "Si 0.38 10.37 1.27", "Si -1.50 12.70 1.66", "Si 2.84 3.31 1.83", "W 0.48 7.95 1.91", "W 2.76 10.16 2.50", "Si 0.45 5.44 2.54", "Si 2.82 0.82 2.65", "W 0.61 12.37 3.01", "Si 2.76 7.61 3.14", "Si 0.55 2.91 3.17", "Si 0.49 9.80 3.72", "W 0.58 0.35 3.73", "Si 2.77 5.08 3.77", "Si -1.68 12.00 4.30", "Si 0.50 7.27 4.40", "W 2.81 2.57 4.41", "Si 2.78 9.45 4.98", "Si 0.58 14.17 4.99", "W 0.52 4.74 5.06", "Si 0.55 11.64 5.59", "Si 0.55 2.20 5.65", "W 2.77 6.91 5.66", "W 0.51 9.10 6.24", "Si -1.71 13.83 6.24", "Si 2.79 4.39 6.30", "W -1.73 11.29 6.83", "Si 0.51 6.56 6.91", "Si 2.82 1.84 6.91", "W 0.56 13.47 7.46", "Si 2.77 8.74 7.49", "Si 0.53 4.01 7.56", "Si 0.55 10.93 8.08", "W 0.56 1.47 8.13", "Si 2.79 6.19 8.19", "Si -1.73 13.12 8.73", "Si 0.47 8.39 8.76", "W 2.81 3.66 8.80", "Si -1.68 10.58 9.35", "Si 2.84 1.16 9.40", "W 0.52 5.85 9.46", "Si 0.52 12.79 9.96", "W 2.69 8.03 10.01", "Si 0.54 3.27 10.06", "W 0.60 10.25 10.51", "Si 0.63 0.73 10.69", "Si 2.83 5.51 10.69", "W -1.77 12.36 11.19", "Si 0.28 7.73 11.28", "Si 2.86 2.94 11.44", "Si -1.41 9.79 11.80", "W 2.92 0.37 11.82", "Si 0.84 4.97 11.97", "Si 0.37 12.05 12.31", "W 0.57 2.51 12.57", "Si 1.93 7.94 12.87", "Si -0.51 5.88 13.56", "W 1.72 10.53 13.60", "Si 1.38 0.36 13.60", "Si 1.78 13.05 13.97", "W -0.39 8.35 14.11", "Si 1.89 3.80 14.12", "Si 3.77 1.47 14.51", "Si -0.56 10.86 14.68", "W 1.79 6.22 14.76", "W -0.49 4.01 15.35", "Si 1.82 8.73 15.39", "Si -0.55 13.36 15.50", "W 1.66 1.80 15.86", "Si -0.49 6.56 15.99", "Si 1.73 11.26 16.02", "Si 1.79 4.37 16.57", "W 1.69 13.82 16.58", "Si -0.49 9.10 16.62", "Si 3.95 2.17 17.15", "Si 1.78 6.90 17.25", "W -0.54 11.60 17.26", "Si -0.51 4.72 17.83", "Si 1.69 0.00 17.84", "W 1.76 9.43 17.91", "Si 1.72 2.53 18.44", "Si 1.73 11.97 18.50", "W -0.50 7.26 18.51", "W 1.76 5.07 19.09", "Si 3.98 0.35 19.09", "Si -0.52 9.78 19.15", "W 4.00 2.89 19.68", "Si 1.77 7.61 19.75", "Si -0.55 12.33 19.76", "W 1.72 0.71 20.31", "Si -0.50 5.43 20.34", "Si 1.74 10.16 20.41", "Si 1.72 3.25 20.93", "W 1.71 12.71 20.98", "Si -0.52 7.99 21.04", "Si 4.00 1.06 21.58", "Si 1.80 5.79 21.61", "W -0.54 10.51 21.65", "Si 3.95 3.59 22.20", "Si -0.57 13.01 22.25", "W 1.75 8.32 22.31", "Si 1.75 1.39 22.81", "W -0.42 6.15 22.86", "Si 1.73 10.91 22.91", "W 1.67 3.92 23.36", "Si 1.64 13.45 23.54", "Si -0.55 8.67 23.54", "W 4.04 1.81 24.04", "Si 1.99 6.44 24.13", "Si -0.59 11.24 24.29", "Si 3.68 4.38 24.65", "W -0.65 13.81 24.67", "Si 1.43 9.20 24.81", "Si 1.90 2.12 25.16", "W 1.70 11.66 25.42"]}, "run_times": ["search for the boundary's low forms, on the learned potential NEP89 (in LAMMPS) and the learned potential PET-MAD, 2 runs: 1,308 to 1,445 s each on 16 vCPUs (AMD EPYC, Intel Xeon).", "r²SCAN relaxation of the bulk, in our DFT code (3 atoms): 136 s on 16 vCPUs (AMD EPYC).", "r²SCAN relaxation of one form of the boundary, with single points of it and of the perfect crystal, in our DFT code, 4 runs (114 to 120 atoms): 465 to 552 s each on 16 vCPUs (AMD EPYC).", "r²SCAN relaxation of one form of the boundary, with single points of it and of the perfect crystal, in our DFT code (228 atoms): 1,031 s on 32 vCPUs (Intel Xeon).", "r²SCAN single points of the bicrystal and the perfect crystal, in our DFT code, 3 runs (114 to 228 atoms): 686 to 1,906 s each on 32 vCPUs (AMD EPYC).", "search for the weakest cut, on the learned potential PET-MAD, 2 runs (120 to 240 atoms): 267 to 374 s each on 16 vCPUs (AMD EPYC).", "r²SCAN relaxation and single point of the cleaved cell, in our DFT code (120 atoms): 1,713 s on 32 vCPUs (AMD EPYC).", "search for the weakest cut, by annealing on broken bonds and then on the learned potential PET-MAD, 2 runs (120 to 240 atoms): 226 to 398 s each on 16 vCPUs (Intel Xeon).", "r²SCAN relaxation and single point of the cleaved cell, in our DFT code, 3 runs (69 to 240 atoms): 38 to 136 s each on one H100.", "r²SCAN single point of the bicrystal, on the k-points of its wider cleaved cell, in our DFT code (120 atoms): 45 s on one H100.", "PBEsol relaxation of the bulk, in our DFT code (3 atoms): 106 s on 16 vCPUs (AMD EPYC).", "PBEsol single points of the bicrystal and the perfect crystal, in our DFT code (120 atoms): 1,051 s on 16 vCPUs (Intel Xeon).", "PBEsol single point of the cleaved cell, in our DFT code (240 atoms): 45 s on one H100.", "PBEsol single point of the bicrystal, on the k-points of its wider cleaved cell, in our DFT code (120 atoms): 24 s on one H100.", "RPBE relaxation of the bulk, in our DFT code (3 atoms): 105 s on 16 vCPUs (AMD EPYC).", "RPBE single points of the bicrystal and the perfect crystal, in our DFT code (120 atoms): 556 s on 16 vCPUs (AMD EPYC).", "RPBE single point of the cleaved cell, in our DFT code (240 atoms): 40 s on one H100.", "RPBE single point of the bicrystal, on the k-points of its wider cleaved cell, in our DFT code (120 atoms): 21 s on one H100.", "search for the perfect crystal's weakest flat cut, on the learned potential PET-MAD (69 atoms): 53 s on 8 vCPUs (Intel Xeon)."]}